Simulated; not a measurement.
{"formula": "SrCa4Cu2N4", "space_group": "P4/ncc", "property": "elastic stiffness", "method": {"name": "r²SCAN, from the stresses under strains of about 1% with the atoms relaxed, at 0 K", "program": "dft", "known_error": "In our tests of r²SCAN on semiconductors and insulators without moments, the bulk modulus was typically 6% from the measured one (167 crystals), and the shear modulus 4%, mostly too high (57). The strained cells have tetrahedra with Blöchl's correction."}, "notes": ["The constants are the independent ones, in Voigt's notation, with x along a and y in the plane of a and b.", "The first three moduli are a polycrystal's, as Hill's means of Reuss's and Voigt's bounds, and they give the sound speeds and the Debye temperature. The hydrostatic bulk modulus is a single crystal's, in the limit of zero pressure. The minimum conductivity is Cahill's estimate of what vibrations alone would carry in the same solid fully disordered, at high temperature, and isn't the crystal's.", "An elastically stable crystal can still have unstable vibrations."], "caution": "The crystal's structure or ground state is in some doubt; see the notes after the results.", "values": {"bulk_modulus_GPa": 72.1, "shear_modulus_GPa": 35.6, "young_modulus_GPa": 91.8, "poisson_ratio": 0.29, "elastically_stable": true, "elastic_constants_GPa": {"C11": 114, "C12": 49.4, "C13": 42.0, "C33": 160, "C44": 28.5, "C66": 41.9}, "density_g_per_cm3": 3.53, "hydrostatic_bulk_modulus_GPa": 71.6, "bulk_modulus_bounds_GPa": [71.6, 72.6], "shear_modulus_bounds_GPa": [34.6, 36.7], "universal_anisotropy_index": 0.32, "bulk_over_shear_modulus": 2.02, "young_moduli_along_x_y_z_GPa": [88.3, 88.3, 138], "linear_compressibilities_along_x_y_z_per_TPa": [5.23, 5.23, 3.52], "longitudinal_sound_speed_km_per_s": 5.82, "transverse_sound_speed_km_per_s": 3.18, "mean_sound_speed_km_per_s": 3.54, "debye_temperature_K": 399, "minimum_lattice_thermal_conductivity_W_per_m_K": 0.97}, "structure": {"origin_choice": 2, "cell": {"a": 8.096, "c": 12.375}, "sites": [["Sr", "4c", 0.25, 0.25, 0.1468], ["Ca", "16g", 0.0809, 0.6321, 0.0888], ["Cu", "8f", 0.094, 0.906, 0.25], ["N", "16g", 0.0606, 0.6306, 0.8956]], "relaxed_in": "r²SCAN", "starting_structure": "a guess, made by putting other elements into another crystal's structure, and relaxing or resizing it with learned potentials"}, "ground_state": {"method": "r²SCAN", "program": "dft", "energy_above_hull_meV_per_atom": 0, "magnetic_order": "none"}, "notes_on_the_results": {"notes": ["The remaining notes are on the crystal's structure and ground state.", "In r²SCAN, a gap as narrow as this crystal's is often half the real one, or less."]}, "run_times": {"this_property": ["r²SCAN relaxation in a fixed cell for the elastic constants, 4 runs (44 atoms, 486 k-points): from 78 s (4 steps) to 4.5 min (5 steps) on 16 vCPUs, summing to 13 min."]}}